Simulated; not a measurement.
{"reaction": "ReF6 + (CH3)2NNH2 → Re(CH3N(CH3)NH)F5 + HF", "what": "Protolysis in the gas: the CH3N(CH3)NH of (CH3)2NNH2 takes the place of F on Re, and that leaves with its H.", "about": "One reaction of two uncharged molecules in the gas. The first is a precursor for atomic layer or chemical vapour deposition, a fragment of one or the product of its earlier exchanges, and the other a co-reactant, etchant, by-product or radical that it may meet. Such reactions run where doses overlap, and are only analogues of those on a surface. The reaction was listed by rule, so the same pair may react faster in another way, and its molecules may never have been made. Each is taken as a monomer, though some, such as BH3 and many of Al's, dimerise. Formulas show which atoms are joined, and no multiple bonds.", "method": {"program": "PySCF 2.15.1, in Gaussian basis sets with density fitting. Elements beyond Kr have scalar-relativistic core potentials, and lighter ones no relativity.", "search": "The learned potential OrbMol-v2 searched each molecule's shapes, conformers and spins. It sought the path from random guesses with the bonds half made, and by drawing the free molecules together, and followed each saddle down on both sides. Isomers of one complex are taken to interconvert freely.", "structures": "The lowest few forms of each molecule and the lowest path's saddles were relaxed in ωB97X-D3(BJ), in def2-TZVP with def2-SVP on C and H. So were that path's intermediates, and the reactants' complex and the deepest one where the potential binds them by over 34 kJ/mol, in one whole spin. That functional also gave the harmonic vibrations (by finite differences), the dipoles, the Mayer bond orders and the Hirshfeld charges, whose free atoms are spherical, spin-restricted Hartree–Fock ones.", "energies": "Single points on those structures in def2-TZVPD, with no counterpoise correction. ωB97M-V is the main method, and each molecule has the spin that is lowest in it. Open shells are unrestricted, and so is a singlet saddle, pair's complex or molecule with a partly filled d shell, where ωB97X-D3(BJ) finds that lower. Those states were tested for stability only in that functional, from which the others start. The d⁰ molecules of Cr, Ru and Os were tested too, unless a doubt says otherwise, but are taken as open shells only where all four functionals prefer that by 8 kJ/mol or more, since exact exchange favours it. Other singlet molecules are restricted and untested. r²SCAN has no exact exchange, and usually puts barriers too low. Spin–orbit coupling is left out, but for the levels of free O, OH and halogen atoms, which are from separate first-order PBE0 runs in our DFT code.", "thermal_terms": "Ideal gases at 1 bar, of rigid rotors with unscaled harmonic vibrations, each in one conformer. The entropy of modes under about 100 cm⁻¹ is damped by Grimme's formula. All the methods share these terms.", "rates": "Transition-state theory from the free reactants over each saddle, with Eckart's tunnelling. That is in series with their meeting, as hard spheres 5 Å across, and with the products' parting, by detailed balance with such a meeting (or for a single product, with its falling apart at kT/h). They're forward rates, in the limit of high pressure, with any complex in a steady state. An error of 10 kJ/mol changes one eightfold at 300 °C. The shared entropies' error can be tenfold too, and isn't in the spread."}, "known_errors": ["Against measurements on small molecules, ωB97M-V missed three of our five marks. Its reaction enthalpies are off by 7 kJ/mol on average (8%) in 27 cases with no transition metal, which passed, and by 20 (24%) in 14 with one, which missed. Its 16 rates of abstraction are off threefold on average, which passed. Its 12 other rates are off twentyfold, and their changes between like cases by 106%, which missed. The worst are its only two of transition metals: Ti(NMe2)4 with NH3 is ten million times too slow, for no known reason, and Fe(CO)4 with H2, which changes spin, 20,000 times too fast. Its 20 activation energies are off by 7 kJ/mol (42%), which missed. In that order CCSD(T), which lacks that Ti case, is off by 6%, 16%, elevenfold, eightfold and 21%. Four more cases have no calculated rate. Nearly all the rates are of silanes and germanes, and none is of Mo, W, Ru, Rh or Ir, nor of an exchange between centres, a silylation, an addition to an oxo or a transfer of O.", "In 47 random cases with a rate, most of them small, a separate search from other random starts gave one over ten times higher in 1 (2%), by 300,000 times, and over ten times lower in 2.", "DFT refines only the potential's lowest saddle for a stage, unless that fails. "], "molecules": {"ReF6": {"spin": "doublet", "reacting_bonds": ["Re–F 1.82 Å, order 1.07"], "charges_e": ["Re +0.92"], "dipole_D": 0.0, "symmetry_number": 24}, "(CH3)2NNH2": {"spin": "singlet", "reacting_bonds": ["H–N 1.01 Å, order 0.99"], "dipole_D": 1.7, "symmetry_number": 1}, "Re(CH3N(CH3)NH)F5": {"spin": "doublet", "reacting_bonds": ["Re–N 2.02 Å, order 0.91; summed over that group's 2 donor atoms, 1.58"], "charges_e": ["Re +0.74"], "dipole_D": 8.5, "symmetry_number": 1}, "HF": {"spin": "singlet", "reacting_bonds": ["H–F 0.93 Å, order 0.97"], "dipole_D": 1.9, "symmetry_number": 1}}, "reaction_enthalpy_at_298_K_kJ_mol": {"ωB97M-V": -101.7, "PW6B95-D3(BJ)": -105.6, "PBE0-D3(BJ)": -99.8, "r²SCAN-D4": -86.2, "range": "19.4 kJ/mol, 20% of their mean size", "signs": "agree"}, "of_which_zero_point_kJ_mol": -0.2, "reaction_entropy_at_298_K_J_mol_K": -39.6, "ωB97M-V_reaction_free_energy_at_1_bar_kJ_mol": {"100 °C": -86.9, "200 °C": -83.2, "300 °C": -79.6, "400 °C": -76.3}, "paths": [{"whole_spin": "doublet", "tries": 128, "path": "The lowest found. A lower one may exist.", "stages": [{"saddle_between": "the reactants' complex and the products' complex, by descents in DFT", "imaginary_mode_cm-1": "886i", "enthalpy_over_the_free_reactants_at_298_K_kJ_mol": {"ωB97M-V": -24.4, "PW6B95-D3(BJ)": -30.9, "PBE0-D3(BJ)": -24.6, "r²SCAN-D4": -29.3, "range": "6.5 kJ/mol, 24% of their mean size", "signs": "agree"}, "of_which_zero_point_kJ_mol": 4.1, "entropy_at_298_K_J_mol_K": -205.4, "parting": ["Re–F 2.23 Å, order 0.42", "H–N 1.22 Å, order 0.51"], "forming": ["Re–N 2.09 Å, order 0.71; summed over that group's 2 donor atoms, 1.33", "H–F 1.20 Å, order 0.44"], "charge_on_the_first_reactants_atoms_e": -0.55, "spin_on_them": 1.01, "structure_Å": "Re 0.00 0.00 0.00; F -1.83 -0.25 -0.24; F 0.13 -0.78 1.74; F -0.68 1.34 1.12; F 0.04 -0.11 -1.87; F 0.50 2.00 -0.86; F 0.06 -1.86 -0.30; C 2.73 -1.35 0.56; H 3.79 -1.13 0.74; H 2.19 -1.53 1.50; H 2.62 -2.23 -0.08; N 2.11 -0.21 -0.15; C 2.78 0.09 -1.43; H 2.67 -0.79 -2.07; H 3.84 0.31 -1.23; H 2.28 0.94 -1.91; N 1.78 0.89 0.63; H 1.37 1.81 -0.05; H 1.99 0.80 1.62"}], "lowest_complexes_found": [{"what": "the products' complex", "enthalpy_over_the_free_reactants_at_298_K_kJ_mol": {"ωB97M-V": -138.4, "PW6B95-D3(BJ)": -140.7, "PBE0-D3(BJ)": -137.0, "r²SCAN-D4": -126.0, "range": "14.7 kJ/mol, 11% of their mean size", "signs": "agree"}, "entropy_at_298_K_J_mol_K": -168.1, "parting": ["Re–F 3.66 Å, order 0.03", "H–N 2.66 Å, order 0.00"], "forming": ["Re–N 1.99 Å, order 0.98; summed over that group's 2 donor atoms, 1.66", "H–F 0.95 Å, order 0.89"], "charge_on_the_first_reactants_atoms_e": -0.47, "spin_on_them": 0.99}, {"what": "the reactants' complex", "enthalpy_over_the_free_reactants_at_298_K_kJ_mol": {"ωB97M-V": -73.2, "PW6B95-D3(BJ)": -75.9, "PBE0-D3(BJ)": -66.7, "r²SCAN-D4": -79.9, "range": "13.2 kJ/mol, 18% of their mean size", "signs": "agree"}, "entropy_at_298_K_J_mol_K": -189.5, "parting": ["Re–F 1.88 Å, order 0.89", "H–N 1.02 Å, order 0.97"], "forming": ["Re–N 2.31 Å, order 0.56; summed over that group's 2 donor atoms, 0.63", "H–F 1.97 Å, order 0.00"], "charge_on_the_first_reactants_atoms_e": -0.33, "spin_on_them": 1.01}]}], "rates": {"°C": [100, 200, 300, 400], "log10_rate_constant_cm3_per_molecule_and_s": {"ωB97M-V": [-13.7, -14.2, -14.5, -14.7], "PW6B95-D3(BJ)": [-12.8, -13.5, -13.9, -14.2], "PBE0-D3(BJ)": [-13.7, -14.2, -14.5, -14.7], "r²SCAN-D4": [-13.0, -13.7, -14.1, -14.3], "range": [0.9, 0.7, 0.6, 0.5]}, "ωB97M-V_log10_chance_per_collision": [-4.2, -4.8, -5.1, -5.3], "ωB97M-V_limited_at_300_°C_by": "a saddle", "ωB97M-V_tunnelling_factor_at_the_highest_saddle": [1.0, 1.0, 1.0, 1.0]}, "doubts": ["An open 5d shell has strong spin–orbit coupling, which is left out, and can move these energies by tens of kJ/mol.", "Some of these results are doubtful; see the notes after them."], "notes_on_the_results": {"doubts": ["Its highest saddle lies below the free reactants in electronic energy, where transition-state theory overstates the rate. No barrier was sought on the way into the complex before it."]}, "run_times": ["search over shapes, conformers and spins, with the learned potential OrbMol-v2, 4 runs (2 to 17 atoms): 12 to 44 s each on 4 vCPUs (AMD EPYC, Intel Xeon).", "ωB97X-D3(BJ) relaxations and vibrations, and single points in four functionals, in PySCF, 2 runs (7 to 17 atoms): 1,198 to 2,895 s each on 16 vCPUs (AMD EPYC).", "ωB97X-D3(BJ) relaxations and vibrations, and single points in four functionals, in PySCF, 2 runs (2 to 12 atoms): 10 to 291 s each on 4 vCPUs (AMD EPYC).", "search for a reaction's path, with the learned potential OrbMol-v2, 2 runs (19 atoms): 465 to 530 s each on 16 vCPUs (Intel Xeon).", "ωB97X-D3(BJ) saddle search and vibrations, and single points in four functionals, in PySCF (19 atoms): 9,019 s on 16 vCPUs (Intel Xeon).", "ωB97X-D3(BJ) relaxation of a complex, its vibrations, and single points in four functionals, in PySCF, 2 runs (19 atoms): 3,650 to 3,983 s each on 16 vCPUs (AMD EPYC, Intel Xeon)."]}